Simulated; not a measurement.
{"material": "Pm-3m FeCo(110) on P6₃/mmc WSe₂(0001)", "family": "metals on semiconductors and insulators", "design": {"substrate": "WSe2", "film": "FeCo", "fit": 1}, "method": "One abrupt interface between two stoichiometric slabs in vacuum, at 0 K, with the film strained to the substrate. Indices are on the axes of each space group's standard setting. Each crystal was relaxed beforehand in r²SCAN+rVV10 in VASP. The learned potential PET-MAD ranked its faces and endings, and with D3 chose the arrangement, and but for magnetic metals and some other magnets set the film's thinning and inner displacements and each slab's far face, which DFT holds as they are. r²SCAN+rVV10 in our DFT code (PAW, 480 eV, dipole correction) relaxed up to 6 Å on each side of the interface, and the same atoms of each slab alone, for up to three pairs of endings. The values are those of the pair with the highest work of separation less the cost of its two cuts, which is the potential's less what the bare slabs gain in DFT. Band edges are those of the unstrained bulk crystals in HSE06, plus any spin–orbit shift from r²SCAN in VASP, lined up by the atoms' potentials in each slab's middle, and followed to the interface along any field there.", "check_against_measurements": {"summary": "The barriers were compared with published measurements on 249 pairs, whatever face was measured and with a pair's two barriers related by its measured gap, and were 0.45 eV off for electrons and 0.53 for holes (root mean square), with the largest misses on wide gaps. Their differences between two substrates under one metal beat predicting none, though for electrons only narrowly without the gaps of over 5 eV, but those between two metals on one substrate didn't: they were 0.44 eV off against 0.38, though 70% of those measured at 0.2 eV or more had the right sign. The works were compared with those of 62 pairs, mostly from liquid drops on ceramics or glass and then raised by 28% (the median by which the solid metals' calculated surface energies exceed their liquids' measured surface tensions), and were 0.76 J/m² too high on average, most of all on nitrides, SiC and diamond, and their differences were worse than predicting none (1.04 against 0.54 J/m²). The dipole is unchecked. Where two metals' barriers were calculated to differ by 0.65 eV or more, the measured difference was typically a third of that, so a ranking of metals is the calculation's, and may not hold in real contacts. The 25 electron barriers that were calculated at 0.6 eV or less, with 1.5 eV or more for holes, were 0.5 eV too low on average. About a fifth of the library was added after this comparison: most of its magnets, ordered alloys and semimetals, every crystal of over 24 atoms, and those with Pr, Nd or a noble gas. Eleven electron barriers with those metals, seven of them Cr's, were then 0.77 eV off, or 0.43 without Cr on BN, which was 2.2 eV too low. Three more were stopped unfinished.", "properties": {"electron barrier": {"bar": "missed, with an error in a change of substrate of 0.63 eV, against a bar of 0.40 and 1.31 for predicting no change", "least_change_taken_as_resolved": "0.65 eV"}, "hole barrier": {"bar": "missed, with an error in a change of substrate of 0.80 eV, against a bar of 0.40 and 1.71 for predicting no change", "least_change_taken_as_resolved": "0.8 eV"}}, "failed": {"a barrier's change between two metals on one substrate": "an error of 0.44 eV, against a bar of 0.40 and 0.38 for predicting no change", "work of separation": "an error in a change of 1.04 J/m², against a bar of 0.45 and 0.54 for predicting no change"}}, "known_limit": "Against measurements of liquid metals on crystals with a gap, this method's works of separation did worse than predicting no change. They are those of ideal, clean faces, and can be many times the measured ones, above all on diamond, SiC and nitrides.", "warnings": ["Nothing tests how far the two crystals would react in time, or whether this interface could be grown. Other faces, endings or oxygen contents can give very different values."], "substrate": {"formula": "WSe2", "space_group": "P6_3/mmc", "lattice_lengths_A": [3.299, 3.299, 13.083], "face": "(0001)", "cells_in_the_ending": 1, "outer_planes_before_relaxing": "Se, W at 1.7 Å", "on_the_relaxed_bare_face": "each element's outermost atom lies at a depth of 0.0 Å for Se and 1.7 Å for W", "hse06_gap_eV": 1.42, "r2scan_rvv10_gap_without_spin_orbit_coupling_eV": 1.12, "spin_orbit_coupling_included": true, "bare_ionisation_energy_eV": 5.12, "bare_electron_affinity_eV": 3.7}, "film": {"formula": "FeCo", "space_group": "Pm-3m", "lattice_lengths_A": [2.828, 2.828, 2.828], "face": "(110)", "cells_in_the_ending": 1, "outer_planes_before_relaxing": "FeCo, FeCo at 2.0 Å", "on_the_relaxed_bare_face": "each element's outermost atom lies at a depth of 0.0 Å for Fe and 0.0 Å for Co", "note": "The lattice lengths are the unstrained crystal's, and the bare levels the strained film's.", "bare_work_function_eV": 4.97}, "fit": "4 cells of FeCo(110) on 5 of WSe₂(0001), with [001] along [1-100], in 47.1 Å² and 108 atoms; the film is strained by +3.1% and +1.0% in the plane and −2.3% along its normal", "values": {"electron_barrier_eV": 0.61, "hole_barrier_eV": 0.8, "work_of_separation_J_per_m2": 0.97, "shortest_distance_across_A": 2.49, "interface_dipole_eV": 0.66}, "standard_errors": {}, "definitions": {"electron_barrier_eV": "The substrate's conduction edge less the Fermi level.", "hole_barrier_eV": "The Fermi level less the substrate's valence edge.", "work_of_separation_J_per_m2": "The energy to part the interface into two relaxed slabs, with the film still strained.", "shortest_distance_across_A": "The shortest distance between an atom of the substrate and one of the film.", "interface_dipole_eV": "How far joining raises the film's levels against the substrate's, from where a common vacuum level puts them."}, "search": ["the learned potential PET-MAD, with D3's dispersion, relaxed 32 placings, and has a work of separation of 1.44 J/m² for this one", "WSe₂ ends, before relaxing and in one cell of its face, in Se, W at 1.7 Å", "FeCo ends, before relaxing and in one cell of its face, in FeCo, FeCo at 2.0 Å", "the potential has no spin, and was given Cr in place of Fe and Ni in place of Co", "in the search, ferromagnetic FeCo kept its bulk's structure throughout"], "other_endings": [], "bonding": "shortest distance across 2.49 Å (Fe–Se, the film's atom first); contacts within 1.17 times their covalent radii and 0.7 Å of both atoms' shortest: Fe–Se 8.5 per nm² at 2.49–2.79 Å, Co–Se 4.2 per nm² at 2.76–2.87 Å", "structure": {"cell_A": [[0.0, 5.715, 0.0], [-8.248, -2.857, 0.0], [0.0, 0.0, 50.4]], "symbols": "Se W Se Se W Se Se W Se Se W Se Se W Se Se W Se Se W Se Se W Se Se W Se Se W Se Se W Se Se W Se Se W Se Se W Se Se W Se Se W Se Se W Se Se W Se Se W Se Se W Se Fe Co Fe Co Fe Co Fe Co Fe Co Fe Co Fe Co Fe Co Fe Co Fe Co Fe Co Fe Co Fe Co Fe Co Fe Co Fe Co Fe Co Fe Co Fe Co Fe Co Fe Co Fe Co Fe Co Fe Co", "substrate_atoms": 60, "positions_from_the_learned_potential_A": [[-4.94, 0.95, 7.57], [-6.59, 1.9, 9.23], [-4.95, 0.95, 10.89], [-6.6, 1.9, 14.21], [-4.95, 0.95, 15.88], [-6.6, 1.9, 17.54], [-4.95, 0.95, 20.75], [-6.6, 1.9, 22.42], [-4.95, 0.95, 24.08], [-6.6, 1.91, 27.39], [-4.93, 0.96, 29.05], [-6.59, 1.93, 30.68], [-1.64, 0.95, 7.57], [-3.3, 1.9, 9.23], [-1.65, 0.95, 10.89], [-3.3, 1.9, 14.21], [-1.65, 0.95, 15.88], [-3.3, 1.9, 17.54], [-1.65, 0.95, 20.75], [-3.3, 1.9, 22.42], [-1.65, 0.95, 24.08], [-3.3, 1.92, 27.38], [-1.64, 0.98, 29.02], [-3.25, 1.93, 30.74], [-3.29, 3.8, 7.57], [-4.95, -0.96, 9.23], [-3.3, 3.8, 10.89], [-4.95, -0.95, 14.21], [-3.3, 3.81, 15.88], [-4.95, -0.95, 17.54], [-3.3, 3.81, 20.75], [-4.95, -0.95, 22.42], [-3.3, 3.81, 24.08], [-4.96, -0.93, 27.38], [-3.33, 3.83, 29.04], [-5.01, -0.94, 30.76], [-6.59, -1.91, 7.57], [-8.24, -0.96, 9.23], [-6.59, -1.91, 10.89], [-0.0, 1.9, 14.21], [-6.6, -1.9, 15.88], [-0.0, 1.9, 17.54], [-6.6, -1.9, 20.75], [-0.0, 1.9, 22.42], [-6.6, -1.9, 24.08], [-0.01, 1.93, 27.37], [-6.61, -1.88, 29.02], [-8.24, -0.94, 30.75], [-8.24, 0.95, 7.57], [-1.65, 4.76, 9.23], [-8.24, 0.95, 10.89], [-1.65, 4.76, 14.21], [-0.0, 3.81, 15.88], [-1.65, 4.76, 17.54], [-0.0, 3.81, 20.75], [-1.65, 4.76, 22.42], [-0.0, 3.81, 24.08], [-1.67, 4.77, 27.39], [-0.01, 3.82, 29.05], [-1.69, 4.79, 30.69], [-4.29, -0.83, 42.83], [-6.35, 3.46, 42.83], [-6.35, -0.83, 40.88], [-4.29, 3.46, 40.88], [-4.29, -0.83, 38.92], [-6.35, 3.46, 38.92], [-6.35, -0.83, 36.97], [-4.29, 3.46, 36.97], [-4.29, -0.83, 35.01], [-6.35, 3.46, 35.01], [-6.35, -0.83, 33.06], [-4.29, 3.46, 33.06], [-0.16, 4.89, 42.83], [-2.22, 3.46, 42.83], [-2.22, 4.89, 40.88], [-0.16, 3.46, 40.88], [-0.16, 4.89, 38.92], [-2.22, 3.46, 38.92], [-2.22, 4.89, 36.97], [-0.16, 3.46, 36.97], [-0.16, 4.89, 35.01], [-2.22, 3.46, 35.01], [-2.22, 4.89, 33.06], [-0.16, 3.46, 33.06], [-4.29, 2.03, 42.83], [-6.35, 0.6, 42.83], [-6.35, 2.03, 40.88], [-4.29, 0.6, 40.88], [-4.29, 2.03, 38.92], [-6.35, 0.6, 38.92], [-6.35, 2.03, 36.97], [-4.29, 0.6, 36.97], [-4.29, 2.03, 35.01], [-6.35, 0.6, 35.01], [-6.35, 2.03, 33.06], [-4.29, 0.6, 33.06], [-0.16, 2.03, 42.83], [-2.22, 0.6, 42.83], [-2.22, 2.03, 40.88], [-0.16, 0.6, 40.88], [-0.16, 2.03, 38.92], [-2.22, 0.6, 38.92], [-2.22, 2.03, 36.97], [-0.16, 0.6, 36.97], [-0.16, 2.03, 35.01], [-2.22, 0.6, 35.01], [-2.22, 2.03, 33.06], [-0.16, 0.6, 33.06]], "relaxed_positions_A": [[-4.94, 0.95, 7.57], [-6.59, 1.9, 9.23], [-4.95, 0.95, 10.89], [-6.6, 1.9, 14.21], [-4.95, 0.95, 15.88], [-6.6, 1.9, 17.54], [-4.95, 0.95, 20.75], [-6.6, 1.9, 22.42], [-4.95, 0.95, 24.08], [-6.58, 1.88, 27.34], [-4.91, 0.92, 29.0], [-6.57, 1.9, 30.64], [-1.64, 0.95, 7.57], [-3.3, 1.9, 9.23], [-1.65, 0.95, 10.89], [-3.3, 1.9, 14.21], [-1.65, 0.95, 15.88], [-3.3, 1.9, 17.54], [-1.65, 0.95, 20.75], [-3.3, 1.9, 22.42], [-1.65, 0.95, 24.08], [-3.28, 1.88, 27.32], [-1.61, 0.95, 28.97], [-3.24, 1.89, 30.67], [-3.29, 3.8, 7.57], [-4.95, -0.96, 9.23], [-3.3, 3.8, 10.89], [-4.95, -0.95, 14.21], [-3.3, 3.81, 15.88], [-4.95, -0.95, 17.54], [-3.3, 3.81, 20.75], [-4.95, -0.95, 22.42], [-3.3, 3.81, 24.08], [-4.93, -0.97, 27.31], [-3.3, 3.79, 28.98], [-4.95, -0.98, 30.7], [-6.59, -1.91, 7.57], [-8.24, -0.96, 9.23], [-6.59, -1.91, 10.89], [0.0, 1.9, 14.21], [-6.6, -1.9, 15.88], [0.0, 1.9, 17.54], [-6.6, -1.9, 20.75], [0.0, 1.9, 22.42], [-6.6, -1.9, 24.08], [0.02, 1.89, 27.3], [-6.59, -1.9, 28.98], [-8.23, -1.0, 30.72], [-8.24, 0.95, 7.57], [-1.65, 4.76, 9.23], [-8.24, 0.95, 10.89], [-1.65, 4.76, 14.21], [0.0, 3.81, 15.88], [-1.65, 4.76, 17.54], [0.0, 3.81, 20.75], [-1.65, 4.76, 22.42], [0.0, 3.81, 24.08], [-1.63, 4.74, 27.33], [0.01, 3.76, 29.0], [-1.66, 4.75, 30.65], [-4.29, -0.81, 42.97], [-6.35, 3.47, 42.97], [-6.35, -0.81, 41.01], [-4.29, 3.47, 41.01], [-4.29, -0.81, 39.06], [-6.35, 3.47, 39.06], [-6.35, -0.81, 37.08], [-4.29, 3.47, 37.09], [-4.28, -0.81, 35.09], [-6.35, 3.48, 35.1], [-6.33, -0.81, 33.11], [-4.3, 3.49, 33.21], [-0.17, 4.9, 42.97], [-2.23, 3.47, 42.97], [-2.23, 4.9, 41.01], [-0.17, 3.47, 41.01], [-0.17, 4.9, 39.06], [-2.23, 3.47, 39.06], [-2.23, 4.9, 37.08], [-0.16, 3.48, 37.09], [-0.17, 4.91, 35.08], [-2.23, 3.47, 35.1], [-2.18, 4.89, 33.11], [-0.18, 3.44, 33.23], [-4.29, 2.05, 42.97], [-6.35, 0.62, 42.97], [-6.35, 2.05, 41.01], [-4.29, 0.62, 41.01], [-4.29, 2.05, 39.06], [-6.35, 0.62, 39.06], [-6.35, 2.05, 37.08], [-4.29, 0.62, 37.09], [-4.3, 2.05, 35.08], [-6.35, 0.61, 35.1], [-6.38, 2.03, 33.12], [-4.28, 0.6, 33.22], [-0.17, 2.05, 42.97], [-2.23, 0.62, 42.97], [-2.23, 2.05, 41.01], [-0.17, 0.62, 41.01], [-0.17, 2.05, 39.06], [-2.23, 0.62, 39.06], [-2.23, 2.04, 37.08], [-0.16, 0.61, 37.09], [-0.17, 2.05, 35.1], [-2.23, 0.62, 35.1], [-2.28, 2.05, 33.1], [-0.16, 0.66, 33.2]], "largest_force_eV_per_A": 0.06}, "run_times": ["structure search with the learned potential PET-MAD and D3 (108 atoms): 96 s on 16 vCPUs (AMD EPYC).", "r²SCAN+rVV10 potentials and edges of a bulk crystal in our DFT code (6 atoms): 6 s on 16 vCPUs (AMD EPYC).", "HSE06 band edges of a bulk crystal in our DFT code (6 atoms): 15 s on 16 vCPUs (AMD EPYC).", "r²SCAN+rVV10 relaxation of a slab in our DFT code, 3 runs (48 to 108 atoms): 32 to 1,609 s each on 16 vCPUs (AMD EPYC).", "r²SCAN+rVV10 single point of a slab in our DFT code (108 atoms): 529 s on 60 vCPUs (AMD EPYC).", "r²SCAN+rVV10 single point of a slab in our DFT code, 2 runs (48 to 60 atoms): 75 to 95 s each on 16 vCPUs (AMD EPYC)."]}